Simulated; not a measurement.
{"series": "Selective deposition: Hf(NMe₂)₄ [tetrakis(dimethylamido)hafnium] on a layer of benzaldehyde on each surface", "what_changes": "the surface", "about": "These values are gathered from the members' own records, and the series may have further members that aren't given here. A pair of members is compared in the methods that have both. The methods disagree on it if two put it in opposite orders, each by more than any stated margin, and it's otherwise too close to tell if one is within that margin. Signs are counted likewise. A percentage is null where the mean size is within the margin. Agreement between methods doesn't show that they're right.", "quantities": [{"quantity": "the whole precursor's adsorption energy on the full layer, in eV", "methods_and_checks": ["Plane-wave PAW DFT on slabs in the DFT code. Learned potentials proposed the structures, r²SCAN+rVV10 converged them, and any other method is a single point on those. Energies have no zero-point terms. Each member has the fastest of its searched reactions, by transition-state theory at 250 °C and 10 Pa, so the sort can change along the series. A product can fall back until its by-product leaves, or until a further step uses it up, which is assumed to take a second. An H atom that splits off an arriving molecule on a metal is assumed not to return. The layer is one packing in a small periodic cell, on an ideal slab, and a missing molecule repeats in every cell. A real layer has a range of gaps, and boundaries and dirt, and can spread aside to make room. A co-reactant can also change it, as by hydrolysing a silane's remaining ligands. So these numbers don't say whether a real film grows. No barrier in a layer has been checked against a measurement. Forty cases on layers were searched again, from another seed and with twice the effort. In r²SCAN+rVV10, 76 bound states moved by 0.06 eV on average (5% of the binding), and three were lower by 0.2 to 0.9 eV. 126 reactions' tops moved by 0.15 eV (13% of their mean distance from the gas's level): 12 were lower by 0.2 to 1.3 eV, and 14 higher by 0.2 to 1.0. So the fastest rate at 250 °C moved over a hundredfold on 17 of 75 faces. Both searches share their potentials and their rules for sites, and can miss the same path. These are calculated steps on ideal slabs, and no forecast of whether or where a film grows, even where the methods agree. A rule that we built on such steps called 22 of 50 published cases of selective deposition rightly (44%), where always saying “no selectivity” gets 25."], "members": [{"member": "bare W(110)", "r²SCAN+rVV10": -0.96, "rev-vdW-DF2": -0.68, "optB88-vdW": -0.95}]}, {"quantity": "the energy of the fastest reaction's top on the full layer, from the reactants, in eV", "methods_and_checks": ["Plane-wave PAW DFT on slabs in the DFT code. Learned potentials proposed the structures, r²SCAN+rVV10 converged them, and any other method is a single point on those. Energies have no zero-point terms. Each member has the fastest of its searched reactions, by transition-state theory at 250 °C and 10 Pa, so the sort can change along the series. A product can fall back until its by-product leaves, or until a further step uses it up, which is assumed to take a second. An H atom that splits off an arriving molecule on a metal is assumed not to return. The layer is one packing in a small periodic cell, on an ideal slab, and a missing molecule repeats in every cell. A real layer has a range of gaps, and boundaries and dirt, and can spread aside to make room. A co-reactant can also change it, as by hydrolysing a silane's remaining ligands. So these numbers don't say whether a real film grows. No barrier in a layer has been checked against a measurement. Forty cases on layers were searched again, from another seed and with twice the effort. In r²SCAN+rVV10, 76 bound states moved by 0.06 eV on average (5% of the binding), and three were lower by 0.2 to 0.9 eV. 126 reactions' tops moved by 0.15 eV (13% of their mean distance from the gas's level): 12 were lower by 0.2 to 1.3 eV, and 14 higher by 0.2 to 1.0. So the fastest rate at 250 °C moved over a hundredfold on 17 of 75 faces. Both searches share their potentials and their rules for sites, and can miss the same path. These are calculated steps on ideal slabs, and no forecast of whether or where a film grows, even where the methods agree. A rule that we built on such steps called 22 of 50 published cases of selective deposition rightly (44%), where always saying “no selectivity” gets 25."], "members": [{"member": "bare W(110)", "note": "Hf(NMe₂)₄ → C₈H₂₃HfN₄* + H*, by C–H scission.", "r²SCAN+rVV10": -0.43, "rev-vdW-DF2": -0.14, "optB88-vdW": -0.4}]}, {"quantity": "the whole precursor's adsorption energy on the layer with one molecule missing, in eV", "methods_and_checks": ["Plane-wave PAW DFT on slabs in the DFT code. Learned potentials proposed the structures, r²SCAN+rVV10 converged them, and any other method is a single point on those. Energies have no zero-point terms. Each member has the fastest of its searched reactions, by transition-state theory at 250 °C and 10 Pa, so the sort can change along the series. A product can fall back until its by-product leaves, or until a further step uses it up, which is assumed to take a second. An H atom that splits off an arriving molecule on a metal is assumed not to return. The layer is one packing in a small periodic cell, on an ideal slab, and a missing molecule repeats in every cell. A real layer has a range of gaps, and boundaries and dirt, and can spread aside to make room. A co-reactant can also change it, as by hydrolysing a silane's remaining ligands. So these numbers don't say whether a real film grows. No barrier in a layer has been checked against a measurement. Forty cases on layers were searched again, from another seed and with twice the effort. In r²SCAN+rVV10, 76 bound states moved by 0.06 eV on average (5% of the binding), and three were lower by 0.2 to 0.9 eV. 126 reactions' tops moved by 0.15 eV (13% of their mean distance from the gas's level): 12 were lower by 0.2 to 1.3 eV, and 14 higher by 0.2 to 1.0. So the fastest rate at 250 °C moved over a hundredfold on 17 of 75 faces. Both searches share their potentials and their rules for sites, and can miss the same path. These are calculated steps on ideal slabs, and no forecast of whether or where a film grows, even where the methods agree. A rule that we built on such steps called 22 of 50 published cases of selective deposition rightly (44%), where always saying “no selectivity” gets 25."], "members": [{"member": "bare W(110)", "r²SCAN+rVV10": -2.49, "rev-vdW-DF2": -1.92, "optB88-vdW": -1.93}]}, {"quantity": "the energy of the fastest reaction's top on the layer with one molecule missing, from the reactants, in eV", "methods_and_checks": ["Plane-wave PAW DFT on slabs in the DFT code. Learned potentials proposed the structures, r²SCAN+rVV10 converged them, and any other method is a single point on those. Energies have no zero-point terms. Each member has the fastest of its searched reactions, by transition-state theory at 250 °C and 10 Pa, so the sort can change along the series. A product can fall back until its by-product leaves, or until a further step uses it up, which is assumed to take a second. An H atom that splits off an arriving molecule on a metal is assumed not to return. The layer is one packing in a small periodic cell, on an ideal slab, and a missing molecule repeats in every cell. A real layer has a range of gaps, and boundaries and dirt, and can spread aside to make room. A co-reactant can also change it, as by hydrolysing a silane's remaining ligands. So these numbers don't say whether a real film grows. No barrier in a layer has been checked against a measurement. Forty cases on layers were searched again, from another seed and with twice the effort. In r²SCAN+rVV10, 76 bound states moved by 0.06 eV on average (5% of the binding), and three were lower by 0.2 to 0.9 eV. 126 reactions' tops moved by 0.15 eV (13% of their mean distance from the gas's level): 12 were lower by 0.2 to 1.3 eV, and 14 higher by 0.2 to 1.0. So the fastest rate at 250 °C moved over a hundredfold on 17 of 75 faces. Both searches share their potentials and their rules for sites, and can miss the same path. These are calculated steps on ideal slabs, and no forecast of whether or where a film grows, even where the methods agree. A rule that we built on such steps called 22 of 50 published cases of selective deposition rightly (44%), where always saying “no selectivity” gets 25."], "members": [{"member": "bare W(110)", "note": "Hf(NMe₂)₄ → C₈H₂₃HfN₄* + H*, by C–H scission.", "r²SCAN+rVV10": -1.76, "rev-vdW-DF2": -1.22, "optB88-vdW": -1.13}]}]}